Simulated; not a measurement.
{"series": "Adsorption of the compounds MH4 on amorphous Al₂O₃ with 7.2 OH per nm²", "what_changes": "the central atom M", "about": "These values are gathered from the members' own records, and the series may have further members that aren't given here. A pair of members is compared in the methods that have both. The methods disagree on it if two put it in opposite orders, each by more than any stated margin, and it's otherwise too close to tell if one is within that margin. Signs are counted likewise. A percentage is null where the mean size is within the margin. Agreement between methods doesn't show that they're right.", "quantities": [{"quantity": "adsorption energy, in eV", "methods_and_checks": ["Plane-wave PAW DFT, with one adsorbate in a periodic slab's cell. A learned potential proposed the poses, r²SCAN+rVV10 relaxed the best, and the other functionals took its lowest structure, which they relaxed again on metals and left as it was elsewhere, so another form may be lower in them. Each value is for the lowest structure found in which the adsorbate stays whole, counted from the clean slab and the free adsorbate, and is negative for binding. A member that reacted in every start, or in effect in its lowest structure, is missing. Reactions weren't searched for and no barrier was calculated, so a member with no remark on a lower product may be only metastable too. Members can also differ in their cell, as each one's coverage shows, and unlike surfaces in their slab's thickness and in how fully they're ended."], "members": [{"member": "CH4", "note": "0.9 per nm²; no bond to the surface; counted from a metastable form of the clean slab; its class is unchecked against measurements", "r²SCAN+rVV10": -0.22, "rev-vdW-DF2": -0.19, "RPBE-D3": -0.25, "HSE06-D3": -0.24, "ωB97M-V": -0.23}, {"member": "SiH4", "note": "0.9 per nm²; no bond to the surface, with 1 O–H bond of the slab opened; counted from a metastable form of the clean slab; its class is unchecked against measurements", "r²SCAN+rVV10": -0.46, "rev-vdW-DF2": -0.36, "RPBE-D3": -0.39, "HSE06-D3": -0.53, "ωB97M-V": -0.51}, {"member": "GeH4", "note": "0.9 per nm²; no bond to the surface; counted from a metastable form of the clean slab; its class is unchecked against measurements", "r²SCAN+rVV10": -0.4, "rev-vdW-DF2": -0.33, "RPBE-D3": -0.37, "HSE06-D3": -0.47, "ωB97M-V": -0.45}], "agreement": {"margin": 0.05, "all methods": {"on_each_member's_sign": {"agree": 3, "disagree": 0}, "on_each_pair's_order": {"agree": 2, "disagree": 0, "too_close_to_tell": 1}}, "rev-vdW-DF2 against r²SCAN+rVV10": {"on_each_member's_sign": {"agree": 3, "disagree": 0}, "on_each_pair's_order": {"agree": 2, "disagree": 0, "too_close_to_tell": 1}, "mean_difference": 0.0667, "mean_absolute_difference_as_percent_of_the_mean_size": 18.5, "mean_absolute_difference_in_changes_between_members_as_percent_of_their_mean_size": 29.2}, "RPBE-D3 against r²SCAN+rVV10": {"on_each_member's_sign": {"agree": 3, "disagree": 0}, "on_each_pair's_order": {"agree": 2, "disagree": 0, "too_close_to_tell": 1}, "mean_difference": 0.0233, "mean_absolute_difference_as_percent_of_the_mean_size": 12.0, "mean_absolute_difference_in_changes_between_members_as_percent_of_their_mean_size": 41.7}, "HSE06-D3 against r²SCAN+rVV10": {"on_each_member's_sign": {"agree": 3, "disagree": 0}, "on_each_pair's_order": {"agree": 3, "disagree": 0}, "mean_difference": -0.0533, "mean_absolute_difference_as_percent_of_the_mean_size": 14.8, "mean_absolute_difference_in_changes_between_members_as_percent_of_their_mean_size": 20.8}, "ωB97M-V against r²SCAN+rVV10": {"on_each_member's_sign": {"agree": 3, "disagree": 0}, "on_each_pair's_order": {"agree": 3, "disagree": 0}, "mean_difference": -0.0367, "mean_absolute_difference_as_percent_of_the_mean_size": 10.2, "mean_absolute_difference_in_changes_between_members_as_percent_of_their_mean_size": 16.7}}}]}